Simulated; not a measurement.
{"subject": "Segregation of Ag to the Σ3 (112)[1-10] symmetric tilt boundary of Mo (bcc)", "series": ["Guests at the Σ3 (112)[1-10] symmetric tilt boundary of Mo (bcc), in which the guest changes", "Ag at the grain boundaries of Mo (bcc), in which the boundary changes", "Ag at the Σ3 (112)[1-10] symmetric tilt boundary of bcc metals, in which the host changes"], "method": "Plane-wave PAW r²SCAN, at a cutoff of 450 eV, with no spin–orbit coupling, zero-point energy or entropy. The periodic cell has 120 sites and one guest for every 0.73 nm² of the boundary, 8.9 Å from its images. Its size is fixed, and its second boundary, whose atoms are held, is 12.9 Å away. The learned potential PET-MAD proposed forms at the boundary from 18 starts. r²SCAN relaxed 3 of those forms, mostly the likeliest to be lowest. The perfect crystal, in a cell of 128 sites, was searched likewise. The starts had the guest both on sites and in holes, and an atom that it replaces goes to the perfect crystal. A guest beside a vacancy wasn't tried, and a large one may lie lower there. Relaxations ran to 0.015 eV/Å, looser than the program's default, on 6 k-points with a Gaussian smearing of 0.25 eV. Each energy is a single point on 30 k-points, at a smearing of 0.15 eV, with a search for lower electronic states, extrapolated to no smearing. In those the program solves a few k-points and interpolates to the rest, which isn't its default, and the search's trials take a coarser mesh. The other cells' meshes are about as dense. The other methods are such single points on r²SCAN's lowest structures, scaled to their own volume of Mo: PBEsol (330 eV, lengths × 0.9932) and RPBE (330 eV, lengths × 1.008). Neighbours are an element's atoms up to 1.25 times as far as its nearest. A segregation energy is a form's energy less that of the guest's lowest form in the perfect crystal, so a negative one means that the boundary binds it. Whether the guest would dissolve or precipitate isn't tested.", "known_errors": "In our tests on 14 cases in metals, twice the area moved the lowest segregation energy by 0.04 eV on average (6% of the mean size, and at most 0.20 eV), and the change in the work of separation by 0.05 eV on average (5% of the mean size, and at most 0.39 eV). Harder searches on other potentials found a form over 0.05 eV lower, in the bulk or at the boundary, in none of 40 random cases, and on the faces in 1 of 40.", "lab_check": "This sort missed its lab check, of segregation energies in metals. Differences between guests' enthalpies in one metal were off by 0.43 eV, or 139% of their measured size. The median of three of our higher-energy boundaries stood for a polycrystal. Ours is the lowest site's energy at 0 K, while a measurement is made hot, and averages over many sites.", "clean_boundary": {"method": "r²SCAN", "crystal": "bcc", "sigma": 3, "disorientation_deg": 60.0, "energy_J_m2": 0.627, "excess_volume_A": 0.07, "work_of_separation_J_m2": 5.64, "roomiest_hole_radius_A": 1.95, "roomiest_hole_radius_in_the_bulk_A": 1.76, "repeat_in_coincidence_cells": 1, "found_by": "A search of 3,682 trials on interatomic potentials, ranked by the learned PET-MAD, varied the grains' slide, the boundary's number of atoms and its repeat, at the crystal's composition. r²SCAN relaxed the lowest candidates, and this is the lowest of those that ended soundly, or the simplest that ties with it."}, "in_the_perfect_crystal": [{"form": "in place of Mo", "r²SCAN": {"site_without_the_guest": {"neighbours": "14 Mo at a mean 2.91 Å", "Voronoi_volume_A3": 15.6}, "guest_to_neighbours_A": {"Mo": [2.79, 2.79, 2.79, 2.79, 2.79, 2.79, 2.79, 2.79, 3.11, 3.11, 3.12, 3.12, 3.12, 3.12]}, "guest_Voronoi_volume_A3": 16.3, "largest_move_of_the_host_A": 0.06, "guest_Bader_charge_e": -0.61}}], "at_the_boundary": [{"form": "in place of Mo, 1.4 Å from the plane", "such_places_per_nm2": 16.45, "r²SCAN": {"site_without_the_guest": {"neighbours": "13 Mo at a mean 2.89 Å", "Voronoi_volume_A3": 15.9}, "guest_to_neighbours_A": {"Mo": [2.71, 2.76, 2.76, 2.78, 2.78, 2.81, 2.84, 2.84, 3.07, 3.1, 3.1, 3.12, 3.12]}, "guest_Voronoi_volume_A3": 16.4, "largest_move_of_the_host_A": 0.11, "guest_Bader_charge_e": -0.63, "segregation_energy_eV": -0.39}}, {"form": "in place of Mo, on the plane (the roomiest site)", "such_places_per_nm2": 8.22, "r²SCAN": {"site_without_the_guest": {"neighbours": "14 Mo at a mean 2.94 Å", "Voronoi_volume_A3": 16.2}, "guest_to_neighbours_A": {"Mo": [2.77, 2.78, 2.78, 2.83, 2.83, 2.83, 2.83, 2.88, 3.08, 3.08, 3.09, 3.09, 3.23, 3.23]}, "guest_Voronoi_volume_A3": 16.7, "largest_move_of_the_host_A": 0.15, "guest_Bader_charge_e": -0.63, "segregation_energy_eV": -0.3}}, {"form": "in place of Mo, 2.6 Å from the plane (the tightest site)", "such_places_per_nm2": 16.45, "r²SCAN": {"site_without_the_guest": {"neighbours": "14 Mo at a mean 2.91 Å", "Voronoi_volume_A3": 15.6}, "guest_to_neighbours_A": {"Mo": [2.77, 2.77, 2.78, 2.8, 2.8, 2.8, 2.8, 2.81, 3.08, 3.08, 3.12, 3.12, 3.13, 3.17]}, "guest_Voronoi_volume_A3": 16.3, "largest_move_of_the_host_A": 0.08, "guest_Bader_charge_e": -0.61, "segregation_energy_eV": 0.0}}], "lowest_form": {"segregation_energy_eV": {"r²SCAN": -0.39, "PBEsol": -0.37, "RPBE": -0.36}, "agreement": "The methods agree on the sign. In r²SCAN, PBEsol and RPBE the boundary binds the guest. They span 0.03 eV, or 8% of the largest."}, "cohesion": {"method": "The cell is parted at the weakest cut that was found for the clean boundary (others may be as weak) by 13 Å of vacuum, with a dipole correction, and relaxed. The change in the work of separation is the guest's energy on the faces less that in its lowest form at the boundary (Rice and Wang's measure), so a positive one strengthens it and a negative one embrittles it. This is ideal brittle parting, with no plasticity, and it matters only as far as the guest gathers there. r²SCAN relaxed 2 of the potential's forms on the faces.", "lab_check": "This sort passed its lab check, of the sign of a guest's effect on cohesion in metals. Most of those measurements are loose, and the size of the change is unchecked.", "with_the_guest_in_its_lowest_form_on_or_just_under_either_face": {"form": "added, 1.5 Å beyond the outermost plane of a face", "r²SCAN": {"guest_to_neighbours_A": {"Mo": [2.73, 2.9, 2.9, 3.14, 3.14, 3.23]}, "largest_move_of_the_host_A": 0.05, "guest_Bader_charge_e": -0.35, "change_in_work_function_eV": 0.02, "segregation_energy_eV": -2.24}, "change_in_work_of_separation_eV_per_guest": {"r²SCAN": -1.84, "PBEsol": -1.72, "RPBE": -1.98}, "at_this_coverage": {"r²SCAN": {"J_m2": -0.4, "percent_of_the_clean_work": -7.2}}, "agreement": "The methods agree on the sign. In r²SCAN, PBEsol and RPBE it lowers the work of separation of the boundary. They span 0.26 eV, or 13% of the largest."}, "with_the_guest_left_where_that_cut_finds_it": {"form": "in place of Mo, 0.3 Å beyond the outermost plane of a face", "r²SCAN": {"site_without_the_guest": {"neighbours": "8 Mo at a mean 2.80 Å"}, "guest_off_that_site_A": 0.34, "guest_to_neighbours_A": {"Mo": [2.81, 2.82, 2.89, 2.89, 2.91, 3.1, 3.1, 3.33]}, "largest_move_of_the_host_A": 0.16, "guest_Bader_charge_e": -0.47, "change_in_work_function_eV": 0.07, "segregation_energy_eV": -1.84}, "change_in_work_of_separation_eV_per_guest": {"r²SCAN": -1.44, "PBEsol": -1.41, "RPBE": -1.53}, "at_this_coverage": {"r²SCAN": {"J_m2": -0.32, "percent_of_the_clean_work": -5.6}}, "agreement": "The methods agree on the sign. In r²SCAN, PBEsol and RPBE it lowers the work of this parting, which isn't the easiest. They span 0.12 eV, or 8% of the largest."}}, "structure": {"about": "The lowest form at the boundary, relaxed in r²SCAN, in Å, from the guest outwards. The boundary is normal to z.", "cell": [[8.912, 0.0, 0.0], [4.456, 8.186, 0.0], [0.0, 0.0, 25.87]], "atoms": "Ag 0.00 0.00 0.00; Mo 0.00 -0.09 2.70; Mo -2.27 0.89 -1.29; Mo 2.27 0.89 -1.29; Mo 0.00 -0.96 -2.61; Mo 0.00 2.78 -0.01; Mo 0.00 -2.81 0.00; Mo 2.26 -1.03 1.39; Mo -2.26 -1.03 1.39; Mo 0.00 1.76 -2.52; Mo -2.21 1.74 1.32; Mo 2.20 1.74 1.32; Mo 2.19 -1.84 -1.24; Mo -2.19 -1.85 -1.24; Mo 0.00 2.64 2.71; Mo 0.00 -2.82 2.72; Mo -2.22 3.60 -1.27; Mo 2.23 3.60 -1.27; Mo -2.23 -0.04 -3.84; Mo 2.24 -0.04 -3.84; Mo -4.46 -0.02 -0.03; Mo 0.00 -3.68 -2.55; Mo 2.23 -3.73 1.37; Mo -2.23 -3.73 1.37; Mo -2.22 0.82 3.96; Mo 2.22 0.82 3.96; Mo 2.23 -1.91 3.96; Mo -2.23 -1.91 3.96; Mo -2.22 2.70 -3.84; Mo 2.22 2.70 -3.84; Mo -4.46 -0.10 2.69; Mo 0.00 0.87 -5.13; Mo 4.46 2.70 0.00; Mo -4.45 -0.95 -2.55; Mo -4.46 -2.72 0.00; Mo -2.23 -2.77 -3.83; Mo 2.24 -2.77 -3.83; Mo 0.00 -0.99 5.24; Mo 4.46 1.80 -2.57; Mo 0.00 -1.86 -5.13; Mo 0.00 1.74 5.24; Mo -2.23 3.54 3.96; Mo 2.23 3.54 3.96; Mo 4.46 2.62 2.69; Mo -4.46 -2.83 2.71; Mo 0.00 3.59 -5.11; Mo -4.45 -3.65 -2.54; Mo 0.00 -3.72 5.25; Mo 4.46 0.86 -5.12; Mo -2.23 -0.96 -6.41; Mo 2.23 -0.96 -6.41; Mo -2.23 -0.08 6.53; Mo 2.23 -0.08 6.52; Mo -4.45 -0.99 5.24; Mo -2.22 1.77 -6.41; Mo 2.23 1.77 -6.41; Mo -4.45 -1.87 -5.13; Mo 4.46 1.73 5.24; Mo -2.23 2.65 6.53; Mo 2.23 2.65 6.53; Mo -2.23 -2.81 6.53; Mo 2.23 -2.81 6.52; Mo 4.46 3.60 -5.12; Mo 0.00 -0.06 -7.69; Mo -2.22 -3.69 -6.41; Mo 2.23 -3.69 -6.41; Mo -4.45 -3.72 5.25; Mo 0.00 0.83 7.81; Mo 0.00 -1.90 7.82; Mo 0.00 2.67 -7.69; Mo 0.00 -2.79 -7.70; Mo 0.00 3.56 7.81; Mo -4.45 -0.06 -7.69; Mo 4.46 0.83 7.81; Mo -4.45 -1.90 7.82; Mo 4.46 2.67 -7.69; Mo -2.22 0.86 -8.98; Mo 2.23 0.86 -8.98; Mo -4.45 -2.79 -7.69; Mo -2.22 -0.99 9.11; Mo 2.23 -0.99 9.11; Mo -2.22 -1.87 -8.98; Mo 2.23 -1.87 -8.98; Mo -2.23 1.74 9.10; Mo 2.23 1.74 9.10; Mo 4.46 3.56 7.81; Mo -2.22 3.59 -8.98; Mo 2.23 3.59 -8.98; Mo -2.23 -3.71 9.11; Mo 2.23 -3.71 9.11; Mo 0.01 -0.97 -10.23; Mo 0.01 1.76 -10.23; Mo 0.00 -0.08 10.38; Mo 0.00 2.65 10.38; Mo 0.00 -2.81 10.38; Mo 0.01 -3.70 -10.23; Mo -4.45 -0.97 -10.23; Mo -4.45 -0.08 10.38; Mo 4.46 1.76 -10.23; Mo 4.46 2.65 10.38; Mo -4.45 -2.81 10.38; Mo -4.45 -3.70 -10.23; Mo -2.22 -0.05 -11.59; Mo 2.23 -0.05 -11.59; Mo -2.22 0.85 11.67; Mo 2.23 0.85 11.67; Mo -2.22 -1.88 11.67; Mo 2.23 -1.88 11.67; Mo -2.22 2.68 -11.59; Mo 2.23 2.68 -11.59; Mo -2.22 -2.78 -11.59; Mo 2.23 -2.78 -11.59; Mo -2.22 3.58 11.67; Mo 2.23 3.58 11.67; Mo 0.01 -0.97 12.92; Mo 0.01 1.76 12.92; Mo 0.01 -3.70 12.92; Mo -4.45 -0.97 12.92; Mo 4.46 1.76 12.92; Mo -4.45 -3.70 12.92"}, "run_times": ["relaxations with the learned potential PET-MAD, which propose the guest's sites, 3 runs (120 to 128 atoms): 76 to 141 s each on 16 vCPUs (AMD EPYC).", "r²SCAN relaxation, 10 runs (120 to 129 atoms): 177 to 987 s each on 8 vCPUs (AMD EPYC).", "r²SCAN single point, with a search for lower electronic states, in the DFT code, 2 runs (120 to 128 atoms): 340 to 486 s each on 16 vCPUs (AMD EPYC).", "r²SCAN single point, with a search for lower electronic states, in the DFT code, 7 runs (120 to 128 atoms): 37 to 83 s each on one H200.", "PBEsol stresses of the perfect crystal, for its lattice, in the DFT code (1 atoms): 5 s on 16 vCPUs (AMD EPYC).", "PBEsol single point, with a search for lower electronic states, in the DFT code (128 atoms): 274 s on 16 vCPUs (AMD EPYC).", "PBEsol single point, with a search for lower electronic states, in the DFT code, 6 runs (120 to 128 atoms): 20 to 27 s each on one H200.", "RPBE stresses of the perfect crystal, for its lattice, in the DFT code (1 atoms): 4 s on 16 vCPUs (AMD EPYC).", "RPBE single point, with a search for lower electronic states, in the DFT code (128 atoms): 205 s on 16 vCPUs (AMD EPYC).", "RPBE single point, with a search for lower electronic states, in the DFT code (128 atoms): 17 s on one H100.", "RPBE single point, with a search for lower electronic states, in the DFT code, 5 runs (120 to 121 atoms): 20 to 36 s each on one H200.", "r²SCAN relaxation, in which at least one calculation stopped for want of memory, 3 runs: 344 to 1,396 s each on 8 vCPUs (AMD EPYC, Intel Xeon).", "r²SCAN relaxation (120 atoms): 177 s on 16 vCPUs (AMD EPYC).", "r²SCAN relaxation (121 atoms): 20 s on one H100.", "r²SCAN relaxation (120 atoms): 17 s on one H200."]}